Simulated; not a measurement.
{"property": "segregation of a dopant, solute or vacancy to a planar fault", "host": "AlSb", "host_structure": "zinc-blende", "fault": "intrinsic stacking fault on (1 1 1)", "guest": "Tl on a site of Al, neutral", "series": ["Guests on sites of Al at the intrinsic stacking fault on (1 1 1) in zinc-blende AlSb"], "definition": "A segregation energy is that of the cell with the guest at a site, less that with it at the reference, 13.8 Å from the fault's middle. A negative one means that the fault binds the guest. The record is for this charge alone, which needn't be the stable one.", "method": "r²SCAN in VASP 6.6.1, with plane waves and PAW, in a fixed periodic cell of 192 sites, in which the faults lie 29 Å apart and the guest 15.1 Å from its images. The learned potential PET-MAD, which knows no charge, relaxed 20 starts, with the guest or its neighbours pushed off each site. r²SCAN relaxed every atom, from each ideal site, shaken and without symmetry. It took the PAW files Sb_GW, Al and Tl_d, and our own optimiser moved the atoms. Any Bader charges are critic2's, on VASP's grid, and any moments are within the PAW spheres. The plane waves had a cutoff of 350 eV, with Gaussian smearing of 0.01 eV, and energies are taken to zero width. The k-mesh was 2×2×1, shifted off Γ. Each final structure was run with and without spin, unless it had closed shells and a gap of over 0.4 eV, and the lower state kept. HSE06 and PBEsol repeated the main sites as single points on r²SCAN's structures, at 350 and 350 eV. The structures were scaled by 0.998 for PBEsol, which brings the pure host to that functional's own volume. HSE06 began from r²SCAN's spin, at the one k-point (¼, ¼, ¼) and with a coarser grid for the orbitals, and its energies add r²SCAN's change from those to its own mesh and grid. There is no spin–orbit coupling, and no vibration or temperature. Neighbours are listed out to 3.26 Å, or to 1.22 times the nearest one's distance if that is more. The clean fault's and the perfect crystal's values are from smaller cells, with their own meshes and cutoffs.", "known_errors": "No segregation energy has been checked against a measurement. Wider or longer cells moved ten guests' energies by 0.003 eV (3%) on average, and at most by 0.019. A search with about three times the starts, and harder shakes, changed one of 32 cases drawn at random by over 0.01 eV: an interstitial H, by 0.08. None of those guests had a lone pair. Any checks and tests that are quoted were made in another program, our DFT code, on like cells. On 33 cases in semiconductors, the two programs' segregation energies differed on average by 0.005 eV (2%) in r²SCAN and 0.004 (2%) in HSE06, and at most by 0.04 of 1.5 eV.", "segregation_energy_on_the_site_nearest_the_fault's_middle_eV": {"r2SCAN": -0.02, "HSE06": -0.013, "PBEsol": -0.01}, "agreement": "A method is within 0.01 of zero, so the sign is unsure. They span 0.01, or 70% of their mean size.", "sites": [{"height_ang": 0.45, "segregation_energy_eV": {"r2SCAN": -0.02, "HSE06": -0.013, "PBEsol": -0.01}, "r2SCAN": {"without_the_guest": {"stacking": "hexagonal", "neighbours_ang": "3 Sb at 2.679, 1 Sb at 2.688"}, "neighbours_ang": "4 Sb at 2.847", "move_off_the_site_ang": 0.02, "bader_charge_e": 0.2, "gap_on_a_mesh_that_misses_the_band_edges_eV": 1.47}}, {"height_ang": -3.14, "segregation_energy_eV": {"r2SCAN": -0.019, "HSE06": -0.016, "PBEsol": -0.015}, "r2SCAN": {"without_the_guest": {"stacking": "hexagonal", "neighbours_ang": "3 Sb at 2.678, 1 Sb at 2.688"}, "neighbours_ang": "3 Sb at 2.842, 1 Sb at 2.850", "move_off_the_site_ang": 0.01, "bader_charge_e": 0.1, "gap_on_a_mesh_that_misses_the_band_edges_eV": 1.6}}, {"height_ang": 4.03, "segregation_energy_eV": {"r2SCAN": 0.001}, "r2SCAN": {"without_the_guest": {"stacking": "cubic", "neighbours_ang": "4 Sb at 2.676"}, "neighbours_ang": "1 Sb at 2.837, 3 Sb at 2.844", "move_off_the_site_ang": 0.01, "bader_charge_e": 0.1, "gap_on_a_mesh_that_misses_the_band_edges_eV": 1.52}}, {"height_ang": 11.17, "segregation_energy_eV": {"r2SCAN": 0.0}, "r2SCAN": {"without_the_guest": {"stacking": "cubic", "neighbours_ang": "4 Sb at 2.676"}, "neighbours_ang": "4 Sb at 2.840", "move_off_the_site_ang": 0.0, "bader_charge_e": 0.1, "gap_on_a_mesh_that_misses_the_band_edges_eV": 1.61}}, {"height_ang": -13.85, "role": "the reference", "stands_at_eV": 0.0, "r2SCAN": {"without_the_guest": {"stacking": "cubic", "neighbours_ang": "4 Sb at 2.676"}, "neighbours_ang": "4 Sb at 2.840", "move_off_the_site_ang": 0.0, "bader_charge_e": 0.1, "gap_on_a_mesh_that_misses_the_band_edges_eV": 1.62}}], "change_in_the_fault's_energy_for_each_percent_of_those_sites_mJ_per_m2": {"about": "It's an estimate for dilute guests spread at random, with no segregation. One part sums the energies on the 3 atomic planes of Al nearest the fault, and is uncertain by about 0.1, from the reference alone. The other is from the fault's own stress, as each per cent changes the lattice by +0.07%, taken as alike along all axes.", "r2SCAN": 0.0, "its_parts": {"from_the_sites": -0.4, "from_the_lattice": 0.4}}, "relaxation_volume_at_the_reference_from_the_cell's_pressure_r2SCAN_ang3": 12.5, "clean_fault_r2SCAN": {"energy_mJ_per_m2": 29.4, "expansion_along_the_normal_ang": 0.032, "volume_for_each_site_ang3": 29.55}, "perfect_crystal_r2SCAN": {"space_group": "F-43m (216)", "unstrained_cell_to_which_the_indices_refer": {"a_ang": 6.181, "b_ang": 6.181, "c_ang": 6.181, "alpha": 90.0, "beta": 90.0, "gamma": 90.0}, "bulk_modulus_at_fixed_shape_and_sites_GPa": 56, "unstrained_gap_on_its_own_denser_mesh_eV": 1.49}, "structures_r2SCAN": {"about": "The atoms are those nearest the guest, in Å from it, with z along the fault's normal.", "cell_ang": [[13.112, -7.57, 0.0], [0.0, 15.14, 0.0], [0.0, 0.0, 28.58]], "at_a_height_of_0.45_ang": ["Tl 0.000 0.000 0.000", "Sb -0.001 0.001 2.846", "Sb -2.319 -1.337 -0.970", "Sb 2.318 -1.338 -0.970", "Sb -0.001 2.678 -0.969", "Al 2.205 -3.817 -0.016", "Al 4.409 -0.001 -0.016", "Al 2.202 3.821 -0.016", "Al -2.208 -3.817 -0.016", "Al -2.204 3.820 -0.015", "Al 2.209 -1.274 3.600", "Al -4.411 -0.001 -0.016", "Al -2.210 -1.275 3.599", "Al 0.000 2.553 3.600", "Al -0.001 2.547 -3.637", "Al 2.204 -1.272 -3.638", "Al -2.206 -1.273 -3.638", "Sb -0.001 0.001 -4.481"], "at_the_reference": ["Tl 0.000 0.000 0.000", "Sb 2.317 1.339 -0.948", "Sb -0.003 -2.677 -0.948", "Sb -2.319 1.338 -0.947", "Sb -0.003 0.000 2.841", "Al 4.407 0.001 0.002", "Al 2.203 3.818 0.002", "Al 2.201 -3.819 0.001", "Al -2.208 3.817 0.001", "Al -2.206 -3.819 0.002", "Al -4.411 0.001 0.001", "Al 2.203 1.274 -3.605", "Al 2.203 -1.274 3.605", "Al -0.003 -2.548 -3.604", "Al -0.003 2.548 3.604", "Al -2.209 -1.274 3.604", "Al -2.209 1.274 -3.604"]}, "run_times": ["r²SCAN relaxation of the perfect crystal, in VASP (2 atoms): 139 s on 16 vCPUs (AMD EPYC).", "r²SCAN relaxation of a fault, with single points of it and of the perfect crystal, in VASP (16 atoms): 606 s on 32 vCPUs (AMD EPYC).", "a search of a guest's sites and forms on the learned potential PET-MAD (192 atoms): 70 s on 16 vCPUs (Intel Xeon).", "r²SCAN runs of the wide cell without a guest, in VASP, 2 runs (192 atoms): 1,609 to 4,555 s each on 32 vCPUs (AMD EPYC).", "r²SCAN relaxation and single point of a guest at one site, in VASP, 5 runs (192 atoms): 2,165 to 3,018 s each on 32 vCPUs (AMD EPYC, Intel Xeon).", "HSE06 single points on r²SCAN's structures, in VASP, 3 runs (192 atoms): 2,289 to 2,918 s each on 32 vCPUs (AMD EPYC).", "PBEsol search for the perfect crystal's volume, in VASP (2 atoms): 26 s on 16 vCPUs (AMD EPYC).", "PBEsol single points on r²SCAN's structures, in VASP, 3 runs (192 atoms): 380 to 620 s each on 32 vCPUs (AMD EPYC, Intel Xeon)."]}